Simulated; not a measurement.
{"formula": "Cs2LuP2S7", "space_group": "C2", "property": "band gap", "method": {"name": "HSE06, without phonons or spin–orbit coupling, but for the values that name the coupling", "program": "dft", "known_error": "In our tests on 150 semiconductors to which it gave 1 to 4 eV, HSE06 missed the measured gap by 0.3 eV on average, and was up to about 1 eV too narrow in ionic ones."}, "notes": ["HSE06's band edges were sought on its k-mesh, at points where the ground state's bands lie at or near their edges, and where its own levels pointed to a narrower gap. So a place that symmetry doesn't fix is usually taken from those bands, and is only rough.", "Coordinates of k are in the reciprocal axes of the conventional cell."], "values": {"band_gap_eV": 3.33, "gap_type": "indirect, but nearly direct", "valence_top_at": "near k = (0.29, 0, −0.46)", "conduction_bottom_at": "near k = (1.13, 0, −0.42)", "least_direct_gap_eV": 3.35, "least_direct_gap_at": "near k = (0.63, 0, −0.57)", "band_gap_with_spin_orbit_eV": 3.32}, "structure": {"cell": {"a": 20.744, "b": 6.805, "c": 9.606, "beta": 110.36}, "sites": [["Cs", "4c", 0.03, 0, 0.2655], ["Cs", "4c", 0.2079, 0.4961, 0.3514], ["Lu", "4c", 0.1586, 0.5187, 0.8448], ["P", "4c", 0.0518, 0.5012, 0.4886], ["P", "4c", 0.1649, 0.9806, 0.0417], ["S", "4c", 0.0329, 0.4983, 0.2712], ["S", "4c", 0.1028, 0.2658, 0.6086], ["S", "4c", 0.1007, 0.7455, 0.6008], ["S", "4c", 0.1019, 0.7428, 0.0124], ["S", "4c", 0.109, 0.2336, 0.9937], ["S", "4c", 0.2251, 0.9234, 0.9165], ["S", "4c", 0.2332, 0.9932, 0.2559]], "relaxed_in": "r²SCAN+rVV10", "starting_structure": "a guess, made by putting other elements into another crystal's structure, and relaxing or resizing it with learned potentials"}, "ground_state": {"method": "r²SCAN+rVV10", "program": "dft", "energy_above_hull_meV_per_atom": 0, "band_gap_eV": 2.6, "magnetic_order": "none"}, "notes_on_the_results": {"notes": ["At their nearest, the two edges' k-points lie 0.18 Å⁻¹ apart.", "The gap with spin–orbit coupling is HSE06's, less the 0.01 eV that the coupling takes from the gap in r²SCAN on this structure."]}, "run_times": {"this_property": ["HSE06 single point with band energies (24 atoms, 16 k-points, bands at 6 k-points): 51 s on 32 vCPUs (Intel Xeon).", "r²SCAN single point (24 atoms, 16 k-points): 40 s on 4 vCPUs (Intel Xeon).", "r²SCAN single point (24 atoms, 64 k-points): 27 s on 16 vCPUs (Intel Xeon).", "r²SCAN single point with band energies, 3 runs (24 atoms, 16 k-points): from 12 s (bands at 52 k-points) to 54 s (bands at 77 k-points) on 16 vCPUs, summing to 84 s.", "r²SCAN+SOC single point with band energies (24 atoms, 16 k-points, with a search for the band edges over many further k-points): 72 s on 16 vCPUs (AMD EPYC).", "Together these used 79 vCPU-minutes.", "Of these, the runs added for a study of the band edges with spin–orbit coupling (methods run: r²SCAN, r²SCAN+SOC) used 51 vCPU-minutes.", "A calculation may also rest on runs that weren't added for it."]}}